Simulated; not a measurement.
{"title": "Ordered monolayers of R–PO(OH)₂ (R = ethyl) on bare rutile SnO₂(110)", "method": "Plane-wave PAW DFT in VASP 6.6.1, at 0 K with no vibrations. rev-vdW-DF2 relaxed the structures, and r²SCAN+rVV10, optB88-vdW and BEEF-vdW are single points on those. The three vdW-DFs use VASP's recommended PAW datasets at 500 eV, and r²SCAN+rVV10 harder ones at 600 eV. The single points have real-space projectors, a dipole correction and on a metal a finer mesh of k-points than the relaxations. Smearing is Gaussian, of 0.15 eV on a metal and otherwise 0.03, and energies are extrapolated to none. At each density, rigid molecules with extended chains were packed from random starts, the learned potential PET-MAD-S with D3 relaxed and varied the best of those, and DFT relaxed the lowest few. The free molecule is the lowest of up to four conformers, with its chain extended. A second search on the potential began from the lowest arrangements of the heads and their protons that it had found with ethyl tails.", "known_errors": "This kind of calculation missed our marks against measured monolayers, each of which was compared at its measured density, or else at the one with the lowest energy per molecule. For 33 layers the change of work function was off by 0.5 to 0.6 eV (69 to 87%, by the functional), mostly too negative, which is about as poor as guessing one value. Only 8 of those were measured from a clean face, and there rev-vdW-DF2 was off by 0.4 eV (56%). The tilts of 22 were off by 23° (109%), mostly too large. The thicknesses of 13 were off by 18%, and the densities of 18 by 19%, both mostly too small. The energies are unchecked. A second, harder search of 55 random layers found a packing over 0.1 eV lower for 3 of them, by up to 0.3 eV (16%). It moved their changes of work function, which depend strongly on the packing, by about 0.14 eV (12%) on average, and by up to 1.6 eV. Finer k-points moved 16 layers' energies by at most 0.02 eV (0.3% on average). The layer is a perfect crystal with at most three molecules in its cell, on a flat face. So small a cell can space the heads unevenly, which overstates a layer's crowding. A real layer has disordered chains, domains and pinholes, and may rebuild the face, as thiolates do on Cu, Ag and Au by binding adatoms. The search started from the stated form of the head, with acidic protons free to move, so another form may be lower. No barrier to forming the layer, or to its falling apart, was calculated. The energies leave out the entropy that a gas loses on binding, and any solvent, so they don't by themselves say which density forms. ", "face": {"name": "bare rutile SnO₂(110)", "made": "The slab was cut from the bulk crystal, with 4 trilayers, of which the lowest 2 are held. Its back is bare and relaxed. It keeps the lattice constants of r²SCAN+rVV10, and was relaxed again in each layer's own cell.", "caveat": "Binding on this face changes with the number of layers. On the bare slab, split water is bound about 0.1 eV (6%) more weakly than with five or six."}, "molecule": {"formula": "C₂H₇O₃P", "smiles": "OP(=O)(O)CC", "R": "ethyl"}, "equation": "R–PO(OH)₂ → RPO₃H* + H*", "notation": "* marks what is on the face, and a negative energy is downhill from the clean face and the gas. The H* is on one of the face's anions. A tilt is from the face's normal, and the thickness runs from the clean face's highest atom to each molecule's highest, both other than H, and is averaged over the cell's molecules. The change of work function is that of the vacuum level over the face, against that under the slab. It leaves out band bending.", "layers": [{"molecules_per_nm²": 4.66, "area_per_molecule_Å²": 21.5, "molecules_in_the_cell": 2, "k_points": "3×3", "energy_of_the_equation_per_molecule_eV": {"rev-vdW-DF2": -2.66, "r²SCAN+rVV10": -2.98, "optB88-vdW": -2.85, "BEEF-vdW": -2.12}, "energy_per_area_in_rev-vdW-DF2_eV_per_nm²": -12.4, "change_of_work_function_eV": {"rev-vdW-DF2": -2.02, "r²SCAN+rVV10": -2.07, "optB88-vdW": -2.02, "BEEF-vdW": -1.94}, "thickness_Å": 4.6, "each_molecule's_bonds_to_the_face_Å": ["O–Sn 2.08, O–Sn 2.14", "none"], "packings_relaxed_with_the_potential": 476, "DFT's_other_packings_above_it_eV_per_molecule": [0.02, 0.13], "notes_on_the_results": {"doubts": ["Not every molecule has a bond to the face, going by distances."]}}, {"molecules_per_nm²": 3.11, "area_per_molecule_Å²": 32.2, "molecules_in_the_cell": 2, "k_points": "2×3", "energy_of_the_equation_per_molecule_eV": {"rev-vdW-DF2": -3.36, "r²SCAN+rVV10": -3.81, "optB88-vdW": -3.56, "BEEF-vdW": -2.8}, "energy_per_area_in_rev-vdW-DF2_eV_per_nm²": -10.4, "change_of_work_function_eV": {"rev-vdW-DF2": -1.56, "r²SCAN+rVV10": -1.6, "optB88-vdW": -1.56, "BEEF-vdW": -1.5}, "thickness_Å": 3.1, "each_molecule's_bonds_to_the_face_Å": ["O–Sn 2.07", "O–Sn 2.09, O–Sn 2.13"], "packings_relaxed_with_the_potential": 479, "DFT's_other_packings_above_it_eV_per_molecule": [0.01, 0.01, 0.05], "doubts": ["Some of these results are doubtful; see the notes after them."], "notes_on_the_results": {"doubts": ["A proton has passed between the cell's heads, which hold 0 and 2 acidic H, so the equation gives only their average form."]}}, {"molecules_per_nm²": 2.33, "area_per_molecule_Å²": 42.9, "molecules_in_the_cell": 1, "k_points": "3×3", "energy_of_the_equation_per_molecule_eV": {"rev-vdW-DF2": -3.84, "r²SCAN+rVV10": -4.42, "optB88-vdW": -4.01, "BEEF-vdW": -3.18}, "energy_per_area_in_rev-vdW-DF2_eV_per_nm²": -8.9, "change_of_work_function_eV": {"rev-vdW-DF2": -1.39, "r²SCAN+rVV10": -1.41, "optB88-vdW": -1.38, "BEEF-vdW": -1.29}, "thickness_Å": 2.9, "each_molecule's_bonds_to_the_face_Å": ["O–Sn 2.07, O–Sn 2.07"], "packings_relaxed_with_the_potential": 213, "DFT's_other_packings_above_it_eV_per_molecule": [0.01, 0.02], "notes_on_the_results": {"doubts": ["Protons moved as it relaxed. In each cell the molecules have given 2 to the face, where by the equation they give 1. The values are of the relaxed structure."]}}], "between_the_densities": {"molecules_per_nm²_with_the_lowest_energy_per_molecule": {"rev-vdW-DF2": 2.33, "r²SCAN+rVV10": 2.33, "optB88-vdW": 2.33, "BEEF-vdW": 2.33}, "one_density_is_within_0.05_eV_of_the_lowest_in_every_method": true, "energy_of_each_added_molecule_eV": {"from 2.33 to 3.11 per nm²": {"rev-vdW-DF2": -1.9, "r²SCAN+rVV10": -2.0, "optB88-vdW": -2.2, "BEEF-vdW": -1.6}, "from 3.11 to 4.66 per nm²": {"rev-vdW-DF2": -1.3, "r²SCAN+rVV10": -1.3, "optB88-vdW": -1.4, "BEEF-vdW": -0.8}}, "note": "An added molecule's energy is a small difference between two layers, which magnifies their errors several times."}, "structure_of_one_layer": {"molecules_per_nm²": 3.11, "cell_Å": [[-9.087, 1.833, 0.0], [1.224, -7.332, 0.0], [0.0, 0.0, 36.0]], "atoms_Å": ["O -4.55 0.92 1.00 held", "Sn -2.62 -1.83 2.57 held", "Sn -2.01 -5.50 2.16 held", "O -2.03 0.10 2.29 held", "O -3.22 -3.77 2.29 held", "O -4.55 0.92 3.62 held", "O -2.62 -1.83 4.56 held", "Sn -4.55 0.92 5.63 held", "Sn -3.93 -2.75 5.90 held", "O -2.76 -4.42 5.74 held", "O -1.26 -6.58 5.75 held", "O -2.62 -1.83 7.17 held", "O -4.55 0.92 7.77", "Sn -2.62 -1.83 9.25", "Sn -2.01 -5.49 9.09", "O -2.06 0.15 9.17", "O -3.19 -3.81 9.21", "O -4.53 0.92 10.44", "O -0.04 0.04 11.30", "Sn -4.57 0.92 12.52", "Sn -3.93 -2.76 12.55", "O -2.76 -4.44 12.59", "O -1.29 -6.56 12.67", "O -2.64 -1.90 13.96", "O -0.70 -4.58 1.00 held", "Sn -0.00 -0.00 2.57 held", "Sn 0.61 -3.67 2.16 held", "O -7.27 -3.56 2.29 held", "O -0.60 -1.94 2.29 held", "O -0.70 -4.58 3.62 held", "O -0.00 0.00 4.56 held", "Sn -0.70 -4.58 5.63 held", "Sn -1.31 -0.92 5.90 held", "O -0.14 -2.59 5.74 held", "O -7.72 -2.91 5.75 held", "O -0.00 -0.00 7.17 held", "O -0.70 -4.57 7.77", "Sn -0.00 0.00 9.25", "Sn 0.61 -3.66 9.10", "O -7.30 -3.51 9.18", "O -0.57 -1.98 9.18", "O -0.70 -4.59 10.46", "O -5.27 -3.69 11.30", "Sn -0.70 -4.57 12.54", "Sn -1.30 -0.89 12.68", "O -0.15 -2.58 12.56", "O -7.72 -2.86 12.58", "O -0.01 0.02 13.97", "O -7.17 -0.92 1.00 held", "Sn -5.24 -3.67 2.57 held", "Sn -5.86 -0.00 2.16 held", "O -4.65 -1.73 2.29 held", "O -5.84 -5.60 2.29 held", "O -7.17 -0.92 3.62 held", "O -5.24 -3.67 4.56 held", "Sn -7.17 -0.92 5.63 held", "Sn -6.56 -4.58 5.90 held", "O -6.61 1.08 5.74 held", "O -5.10 -1.08 5.75 held", "O -5.24 -3.67 7.17 held", "O -7.16 -0.92 7.77", "Sn -5.25 -3.67 9.25", "Sn -5.86 0.00 9.11", "O -4.68 -1.68 9.21", "O -5.81 -5.65 9.18", "O -7.18 -0.91 10.45", "O -2.58 -1.82 11.31", "Sn -7.18 -0.88 12.54", "Sn -6.59 -4.57 12.67", "O -6.62 1.11 12.46", "O -5.11 -1.07 12.47", "O -5.19 -3.68 13.95", "O -9.70 -2.57 14.60", "P -9.76 -3.26 15.96", "O -8.97 -4.60 16.00", "O -11.25 -3.50 16.40", "C -9.10 -2.14 17.19", "C -9.72 -0.74 17.10", "H -11.82 -3.95 15.69", "H -8.01 -2.12 17.02", "H -9.27 -2.61 18.18", "H -9.50 -0.28 16.13", "H -9.32 -0.09 17.89", "H -10.82 -0.78 17.22", "O -4.76 -1.67 15.55", "P -5.63 -0.43 15.36", "O -6.96 -0.74 14.61", "O -4.80 0.73 14.63", "C -6.07 0.29 16.96", "C -6.82 1.62 16.86", "H -3.19 -1.58 14.73", "H -5.13 0.39 17.52", "H -6.67 -0.48 17.48", "H -6.18 2.41 16.44", "H -7.14 1.95 17.86", "H -7.72 1.53 16.23", "H -5.29 -3.01 14.72", "H 0.63 -6.78 15.09"]}, "run_times": ["rev-vdW-DF2 relaxation of a molecule in VASP, with the learned potential PET-MAD-S choosing the steps, 4 runs (13 atoms): 267 to 463 s each on 32 vCPUs (AMD EPYC, Intel Xeon).", "single points of a molecule in VASP, in rev-vdW-DF2, optB88-vdW, BEEF-vdW (13 atoms): 203 s on 32 vCPUs (Intel Xeon).", "single points of a molecule in VASP, in r²SCAN+rVV10 (13 atoms): 279 s on 32 vCPUs (AMD EPYC).", "search over packings with the learned potential PET-MAD-S and D3, 18 runs (74 to 98 atoms): 458 to 1,959 s each on 32 vCPUs (AMD EPYC, Intel Xeon).", "rev-vdW-DF2 relaxation in VASP, with the learned potential PET-MAD-S choosing the steps, 13 runs (61 to 98 atoms): 278 to 2,147 s each on 32 vCPUs (AMD EPYC, Intel Xeon).", "rev-vdW-DF2 relaxation in VASP, with the learned potential PET-MAD-S choosing the steps, 4 runs (48 atoms): 499 to 1,133 s each on 16 vCPUs (AMD EPYC, Intel Xeon).", "single points in VASP, in rev-vdW-DF2, optB88-vdW, BEEF-vdW, 4 runs (61 to 98 atoms): 688 to 1,504 s each on 32 vCPUs (AMD EPYC, Intel Xeon).", "single points in VASP, in r²SCAN+rVV10, 5 runs (48 to 98 atoms): 1,309 to 2,233 s each on 32 vCPUs (AMD EPYC, Intel Xeon).", "single points in VASP, in rev-vdW-DF2, with spin, 3 runs (61 to 98 atoms): 351 to 780 s each on 32 vCPUs (Intel Xeon).", "single points in VASP, in rev-vdW-DF2, optB88-vdW, BEEF-vdW (48 atoms): 1,299 s on 16 vCPUs (AMD EPYC).", "search over packings with the learned potential PET-MAD-S and D3, 9 runs (61 atoms): 212 to 390 s each on 16 vCPUs (AMD EPYC, Intel Xeon)."]}